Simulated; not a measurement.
{"formula": "NaGdP2S6", "space_group": "P-1", "property": "refractive index and optical absorption", "method": {"name": "r²SCAN by independent particles, moved to HSE06's gap, without excitons, local fields, phonons or spin–orbit coupling", "program": "dft", "known_error": "We have no test on magnets, and in our tests on 54 other crystals with direct gaps over 1.2 eV, it missed the refractive index measured below the gap by 3% on average."}, "notes": ["The onsets share the error of HSE06's gap. In our tests on 150 semiconductors to which it gave 1 to 4 eV, HSE06 missed the measured gap by 0.3 eV on average, and was up to about 1 eV too narrow in ionic ones.", "Coordinates of k are in the reciprocal axes of the conventional cell.", "The remaining notes are on the crystal's structure and ground state.", "The gap in r²SCAN is typically 20 to 30% too narrow, by our tests.", "r²SCAN can choose the wrong magnetic order, or give one to a crystal that really has none."], "caution": "The crystal's structure or ground state is in some doubt; see the notes after the results.", "structure": {"cell": {"a": 6.966, "b": 7.205, "c": 9.188, "alpha": 87.2, "beta": 87.83, "gamma": 87.68}, "sites": [["Na", "2i", 0.0291, 0.1011, 0.2228], ["Gd", "2i", 0.4798, 0.6187, 0.2491], ["P", "2i", 0.1464, 0.5394, 0.5296], ["P", "2i", 0.4347, 0.8928, 0.9358], ["S", "2i", 0.1425, 0.5353, 0.7498], ["S", "2i", 0.1941, 0.7881, 0.4298], ["S", "2i", 0.2071, 0.8023, 0.0596], ["S", "2i", 0.3316, 0.3372, 0.4542], ["S", "2i", 0.3572, 0.3154, 0.0617], ["S", "2i", 0.3732, 0.0164, 0.7415]], "relaxed_in": "r²SCAN", "starting_structure": "a guess, made by putting other elements into another crystal's structure, and relaxing or resizing it with learned potentials"}, "values": {"refractive_index_at_long_wavelengths": 2.26, "electronic_permittivity": 5.09, "refractive_index_at_589_nm": 2.35, "refractive_index_at_589_nm_by_polarisation": {"at 47° from b": 2.24, "at 38° from a": 2.33, "at 36° from c": 2.46}, "birefringence_at_long_wavelengths": 0.193, "birefringence_at_589_nm": 0.214, "abbe_number": 19, "onset_of_direct_absorption_at_1_per_μm_eV": 3.58, "onset_above_band_gap_eV": 0.09, "onset_of_direct_absorption_at_10_per_μm_eV": 4.3, "direct_absorption_at_589_nm_per_μm": 0, "efficiency_of_an_ideal_solar_cell_0.5_μm_thick_by_direct_absorption_percent": 0.9}, "ground_state": {"method": "r²SCAN", "program": "dft", "energy_above_hull_meV_per_atom": 0, "magnetic_order": "ferromagnetic", "kind_of_order_is_decided_in_this_method": false}, "notes_on_the_results": {"notes": ["Every transition is moved up by 0.89 eV, which makes the least direct gap 3.51 eV, as in HSE06. That is also its band gap, to within 0.02 eV.", "The transition across r²SCAN's least direct gap, at the zone-boundary point k = (0.5, 0.5, 0), is weak: its Kane energy 2|p|²/m is 0.07 eV, as a mean over polarisations. That is summed over the 4 transitions within about 0.03 eV of the lowest. The first transition at that point whose mean Kane energy is 1 eV or more lies 0.69 eV higher.", "The polarisations' onsets lie close together: their spread, from where one reaches 1 per μm to where all do, is 0.05 eV.", "Up to 11 eV, the mean ε₂, smoothed by 0.1 eV, has a peak of 7.6 at 6.3 eV.", "In a magnet one shift for all transitions is crude, and those within an ion's own shell, which colour many such crystals, are missing. Local fields, which are strong in a molecule or a molecular ion, would lower the index most along its bonds, and can halve the birefringence. r²SCAN misplaces the f levels of Gd, so the transitions from or to them are unreliable.", "The remaining notes are on the crystal's structure and ground state.", "The magnetic order is undecided, since the lowest states are too close to rank with confidence."]}, "run_times": {"this_property": ["HSE06 single point with band energies (20 atoms, 18 k-points, bands at 9 k-points, spin-polarised): 88 s on 16 vCPUs (Intel Xeon).", "r²SCAN single point with independent-particle optics (20 atoms, 96 k-points, 190 bands, k·p interpolation between the k-points, spin-polarised): 99 s on 16 vCPUs (Intel Xeon).", "r²SCAN single point with independent-particle optics (20 atoms, 96 k-points, 1 k-point for the optics, 63 empty bands, spin-polarised): 2.4 min on 16 vCPUs (Intel Xeon).", "Together these used 88 vCPU-minutes."]}}